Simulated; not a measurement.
{"property": "binding of a point defect to a dislocation", "host": "Zr", "host_structure": "hcp", "dislocation": "prismatic ⟨a⟩ edge dislocation", "burgers_vector": "1/3⟨11-20⟩, 3.18 Å long", "line": "[0001]", "glide_plane": "{1-100}", "defect": "Zn in place of Zr", "series": ["Substitutes for Zr, and its vacancy, at the prismatic ⟨a⟩ edge dislocation in Zr, by defect", "Zn in place of Zr at the dislocations of Zr, by dislocation", "Substitutional Zn at the prismatic ⟨a⟩ edge dislocation in hcp elements, by host"], "definition": "The defect's energy in the perfect crystal less that at its best place found at the core, each over the same cell without it, so that a positive value means attraction. The defect is defined by the atoms added and removed, and may take any shape.", "cell": "A periodic cell of 648 atoms, 10.2 Å long along the line, has two straight dislocations of opposite sign. Each lies 25 Å from the nearest other, and the cell was strained to cancel its mean normal stresses across the line, which leaves shear stresses of up to 0.1 GPa. Like dislocations repeat every 43 Å on a glide plane, which makes a split or spread core narrower than a lone one. One dislocation takes the defect.", "method": "Plane-wave PAW DFT in our DFT code, at 0 K, with no vibrations or spin–orbit coupling. Every run has a cutoff of 330 eV (the middle of its fade, and below the program's default for many elements) and Gaussian smearing of 0.25 eV. PBEsol relaxed the structures, at its own lattice. The values in r²SCAN and RPBE are single points on those, scaled to each one's own volume. Each supercell's energy follows our DFT code's search for lower electronic states, magnetic ones included. The reference is a perfect supercell of 256 atoms with the same length along the line. Forces are under 0.02 eV/Å, with the atoms over 13 Å across the line from the defect held, on a 1×1×2 k-mesh that is shifted by a quarter step. Half-shifted meshes of 2×2×6 and 3×3×6 in the two cells, run from the same moments with no new search, change PBEsol's binding by +0.02 eV, which is added to each method's value. They also decide between places within 0.08 eV.", "search": "At the core the learned potential PET-MAD made 47 relaxations, from unlike sites and from random leaps. DFT relaxed 4 structures: the lowest of those and some sites picked for their strain or bonding. The perfect crystal was searched likewise, with 1 in DFT.", "known_errors": "This kind of calculation narrowly missed its check against measurements. r²SCAN gave 9 of 13 bindings within a factor of 1.5 (median error 18%), while H in Al, N in Fe, O in Ta and Ag in Al were 36 to 70% too weak. Differences between like cases had 13 of 16 signs right, but a median error of 53%, where 50% was allowed. That covers only the hosts Al, Fe, Ni, Cu, Ag, Ta and W. In a test with embedded-atom potentials, this cell bound a vacancy 27% more strongly in Mg and 57% more strongly in Zr than a cell over twice as wide. In 5 DFT repeats, a line at least half as long again changed the binding by 0.015 eV (3%) on average. In 11 random cases, a search twice as wide and from another seed changed none by over 0.03 eV (3%). On nine bindings in Al, Cu, Mo and W, eight of them in smaller cells, r²SCAN in VASP differed by 0.012 eV (2%) on average, and by at most 0.035 eV (9%). On 27 in Al, Nb and Ta it differed by 0.029 eV (4%) on average, and most for Fe, whose moments differed too: by 0.12 eV (14%) in Ta, and by 0.23 eV in Nb, where our DFT code found no binding. In 58 tests of r²SCAN, PBEsol and RPBE on small cells, these settings gave forces within 0.5% of those at 600 eV with the default cores.", "binding_energy_eV": {"PBEsol": 0.52, "r²SCAN": 0.71, "RPBE": 0.62}, "agreement": "All find attraction. They span 0.19 eV, or 31% of their mean size.", "by_place": {"about": "PBEsol's binding at each unlike place that it relaxed, on the relaxations' mesh, plus the finer meshes' change of the best place's binding. So the other rows can be 0.1 eV off.", "columns": ["x from the core's middle (Å)", "y", "the clean site's volume (% over the crystal's)", "nearest atoms", "binding (eV)"], "rows": [[1.0, -1.4, -4.2, "11 Zr at 2.78–3.23 Å", 0.52], [-2.0, -1.4, -4.0, "11 Zr at 2.78–3.24 Å", 0.5], [19.2, 3.0, 0.0, "12 Zr at 3.07–3.18 Å", 0.03, "between the dislocations"], [1.1, 1.6, 9.0, "13 Zr at 2.98–3.54 Å", -0.69]]}, "structures_in_PBEsol": {"about": "Of the main states. Atoms are given in Å from the guest, with z along the line, and at the core y normal to {1-100}. The crystal's nearest neighbours are 3.17 Å apart. A Löwdin charge depends on its basis, and suits only a comparison of the two places.", "clean_core": {"atoms_unlike_the_crystal's_by_common_neighbour_analysis_in_5.12_ang_of_line": {"other": 16}}, "at_the_core": {"ang_from_the_core's_middle": 1.7, "side": "the extra half-plane's (compressed)", "clean_site's_Voronoi_volume_percent_over_the_crystal's": -4.2, "nearest_atoms": "11 Zr at 2.78–3.23 Å", "ang_off_its_site": 0.11, "host_atoms_that_moved_over_0.3_bonds": 0, "Lowdin_charge_e": 1.03, "moment_added_to_the_cell_muB": 0.0, "atoms": ["Zn 0.00 0.00 0.00", "Zr 2.78 -0.06 0.00", "Zr -2.78 -0.10 0.00", "Zr 0.07 2.82 0.00", "Zr 0.01 -1.55 -2.41", "Zr 0.01 -1.56 2.40", "Zr -1.48 1.18 2.59", "Zr -1.48 1.18 -2.59", "Zr -1.50 -2.86 0.00", "Zr 1.47 1.19 2.61", "Zr 1.55 -2.84 0.00", "Zr 1.47 1.19 -2.62", "Zr -3.00 -1.71 2.56", "Zr -3.00 -1.71 -2.56", "Zr 3.00 -1.72 2.56", "Zr 3.00 -1.72 -2.57", "Zr -3.24 2.92 0.00", "Zr 3.42 2.94 0.00"]}, "in_the_perfect_crystal": {"nearest_atoms": "12 Zr at 3.08–3.11 Å", "ang_off_its_site": 0.0, "host_atoms_that_moved_over_0.3_bonds": 0, "Lowdin_charge_e": 1.04, "moment_added_to_the_cell_muB": 0.0, "atoms": ["Zn 0.00 0.00 0.00", "Zr 1.54 -0.89 2.51", "Zr 0.00 1.78 -2.51", "Zr -1.55 -0.89 -2.51", "Zr -1.55 -0.89 2.52", "Zr 1.54 -0.89 -2.52", "Zr 0.00 1.78 2.52", "Zr -1.53 -2.71 0.00", "Zr -3.11 0.03 0.00", "Zr 1.58 2.68 0.00", "Zr 1.53 -2.71 0.00", "Zr -1.58 2.68 0.00", "Zr 3.11 0.03 0.00", "Zr 3.20 1.85 2.58", "Zr 3.20 1.85 -2.58", "Zr -3.20 1.85 -2.58", "Zr 0.00 -3.70 2.58", "Zr 0.00 -3.69 -2.58", "Zr -3.20 1.85 2.58"]}}, "run_times": ["PBEsol relaxation of the host alone in the dipole's cell, with a search for lower electronic states, in our DFT code (648 atoms): 279 s on one H100.", "a search of a defect's sites and shapes, with the learned potential PET-MAD, 2 runs (256 to 648 atoms): 66 to 95 s each on 16 vCPUs (AMD EPYC, Intel Xeon).", "PBEsol relaxation of the defect in the dipole's cell, with a search for lower electronic states, in our DFT code, 4 runs (648 atoms): 214 to 245 s each on one H100.", "PBEsol single point of the host alone in the dipole's cell, on a finer mesh, in our DFT code (648 atoms): 116 s on one H100.", "PBEsol single point of the defect in the dipole's cell, on a finer mesh, in our DFT code, 2 runs (648 atoms): 129 to 149 s each on one H100.", "r²SCAN single point of the defect in the dipole's cell, with a search for lower electronic states, in our DFT code (648 atoms): 459 s on one H100.", "r²SCAN single point of the host alone in the dipole's cell, with a search for lower electronic states, in our DFT code (648 atoms): 447 s on one H100.", "RPBE single point of the defect in the dipole's cell, with a search for lower electronic states, in our DFT code (648 atoms): 204 s on one H100.", "RPBE single point of the host alone in the dipole's cell, with a search for lower electronic states, in our DFT code (648 atoms): 210 s on one H100.", "PBEsol relaxation of the host alone in the perfect supercell, with a search for lower electronic states, in our DFT code (256 atoms): 39 s on one H100.", "PBEsol relaxation of the defect in the perfect supercell, with a search for lower electronic states, in our DFT code (256 atoms): 45 s on one H100.", "PBEsol single point of the host alone in the perfect supercell, on a finer mesh, in our DFT code (256 atoms): 26 s on one H100.", "PBEsol single point of the defect in the perfect supercell, on a finer mesh, in our DFT code (256 atoms): 29 s on one H100.", "r²SCAN single point of the defect in the perfect supercell, with a search for lower electronic states, in our DFT code (256 atoms): 71 s on one H100.", "r²SCAN single point of the host alone in the perfect supercell, with a search for lower electronic states, in our DFT code (256 atoms): 64 s on one H100.", "RPBE single point of the defect in the perfect supercell, with a search for lower electronic states, in our DFT code (256 atoms): 40 s on one H100.", "RPBE single point of the host alone in the perfect supercell, with a search for lower electronic states, in our DFT code (256 atoms): 40 s on one H100."]}